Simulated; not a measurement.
{"film": "amorphous In–Sn oxide (In:Sn = 1:1)", "defect": "an oxygen vacancy", "series": "Oxygen vacancies in amorphous In–Sn oxide (In:Sn = 1:1), from site to site", "method": "Plane-wave PAW DFT in our DFT code, at the one k-point (¼, ¼, ¼) and at the film's own fixed lattice. r²SCAN found the structures, with the middle of a smooth cutoff at 330 eV in the searches and then at 540 eV. HSE06, DD-PBE0 and HISS are single points at those structures, at 510 eV. DD-PBE0 has 1/ε∞ = 0.252 of exact exchange, by the film's calculated ε∞, and HISS is a double range-separated hybrid. An even number of electrons was relaxed without spin, and then tested for a lower magnetic state in r²SCAN, but in the hybrids only at saddles with a narrow gap. \"HSE06, relaxed\" is no single point, but has each structure converged again in HSE06. At each charge DFT relaxed starting structures about the site, and for a full shell that stayed there a learned potential proposed more. The lowest form at the site was taken, which needn't be the lowest in the cell. Where hops were searched, it then settled, step by step, into any lower minimum that it reaches with its electrons kept, either over less than 0.2 eV or, if that minimum is no hop away, by a way no higher than its lowest hop. Values are for the settled form unless they say otherwise. A vacancy lies at that O site of the perfect film which is left over when all O are matched to those by the least movement, so it can move while trapped electrons stay on some of the same metals. An ionised one often settles at another site, and its main level then includes that move. Annealing, which wasn't done, would let an ionised one find lower sites and the glass close up further about it, and so raise its levels. Where no other start held two electrons, some moved metals or an O by 1 to 3 Å to make room for them, and how fast such a form arises is unknown. A hop moves an O or H by over 1.5 Å to another site, or changes what an H is bonded to. It keeps any trapped electrons at every minimum and saddle on its way, and in r²SCAN has a barrier back of at least 0.15 eV. Its barrier is r²SCAN's highest saddle over the start, with no zero-point energy or correction for images. Where it has several, those within 0.1 eV of that one were tested too, and some lower ones, as where its prefactor is large. Its rate adds the waiting time over any of them that lengthens the wait by a quarter or more in some method. An untested one may still be the slowest. A rate is along that one way, and counts no time in any minimum but the start. A hop's end may fall further. A single hop may be undone, so these aren't the activation energies of diffusion. Climbing-image nudged elastic bands (NEBs) ran towards the likeliest neighbouring minima. A saddle was sought at each hump, and any that converged was relaxed down both sides, until saddles, or NEBs with no hump, joined the two ends, or a few rounds had run. The lowest hops found are given, with each sort of end in turn. Rates are from harmonic transition-state theory with quantum modes and no thermal expansion, times Skodje and Truhlar's tunnelling factor for a parabolic barrier. A prefactor is one saddle's rate divided by exp(−barrier/kT), so it includes the zero-point energy, which the barrier leaves out. Every method's rate has r²SCAN's prefactor, in which any other mode within 15 cm⁻¹ of zero counts as 15. The modes are the whole cell's, at the lower cutoff. Structures and charges are r²SCAN's. A metal counts as bonded to O and to H within 2.65 and 2.45 Å for In and 2.6 and 2.35 Å for Sn. A bond to O is broken or made if it passes that by 0.15 Å on both sides. Coordinates are in Å from the O, the vacant site, the H or the middle of two H.", "film's_making": "The film is modelled by 6 cubic and periodic cells of 154 atoms, with no surface and no hydrogen of their own. They're fully oxidised (In at +3, Sn at +4), so no cation dopes them, and they have no carriers. A learned potential cooled each from a melt, at 30 K/ps from 1,900 to 700 K, at no pressure. Its cations began mixed at random, and cells so small can't show whether they would separate. 1 more of this film's cells was dropped for beginning to crystallise. r²SCAN relaxed the cells to zero pressure, though a cube keeps a shear stress, mostly of 1 to 2 GPa, and aged them: it put a vacancy (neutral, and +2) or a proton at each O, or a hydride beside each metal atom, relaxed, undid that and relaxed again, and kept forms that were over 0.04 eV lower with no O–O or metal–metal bond. A wider search can still find lower ones. A sputtered or ALD film isn't made so, and its structure may differ.", "known_errors": "A random sample of defects was repeated, across some tens of amorphous oxides of In or Sn with various other cations. At the same structures, 55 r²SCAN barriers differed in VASP by 0.04 eV (root mean square; 5% of their mean). Against the RPA at the same structures, 227 barriers differed by 14% of their mean in r²SCAN, 8% in HSE06, 7% in DD-PBE0 and 18% in HISS (root mean squares). On average r²SCAN's were 7% lower, and HISS's 7% higher. The following tests are of the same methods in amorphous In–Ga–Zn oxides, and not in this film. At 34 sites r²SCAN's search was repeated with twice the effort and another seed. Of their 50 lowest barriers, 37 stayed within 0.05 eV. The rest moved by a median of 24%, and three several-fold, mostly as the defect began in another form. At the full cutoff and with opposite finite differences, 12 hops' r²SCAN prefactors moved by 0.08 of a decade (root mean square; 20%), but the harmonic approximation itself wasn't tested. Converged again in cells eight times as large, in r²SCAN at the lower cutoff, 61 barriers moved by 0.10 eV (root mean square; 12% of their mean), and most where the defect rearranges the film widely. Nine more had saddles whose filled level lay over r²SCAN's conduction edge or within 0.3 eV of it, and at least four of those ionised. Even with their electrons kept at the defect, the nine fell by 25% on average (17% in HSE06 at those structures), and two by over 75%. ", "lab_check": "Nothing that this method gives for defects in this film has been checked against measurements. Against six measured amorphous oxides with Sn or Mg, HSE06's gaps were on average 31% too narrow, and HISS's and DD-PBE0's 12 and 15% off (root mean squares). What follows is of the same method in oxides of In, Ga and Zn alone. We found no measured barrier or rate that is known to be this defect's, so these values are unchecked. Models of films' anneals and transistors' drift that were built on like calculations have missed their tests against measurements.", "cell": {"atoms": "In28 Sn28 O98", "side_Å": 12.67, "film's_density_g/cm³": 6.7}, "site": "cell 1, site 144 (InSn2), an O that was chosen at random, apart from its cell's others", "charges": [{"charge": "+2", "start": {"vacant_O_site_in_the_perfect_film,_which_isn't_the_chosen_one": {"its_metals_(and_how_many_O_each_has)": "Sn at 2.09 Å (5 O), In at 2.17 Å (6 O), In at 2.23 Å (5 O)", "Bader_charge_e": -1.28, "electron's_potential_energy_over_the_mean_at_O_eV": 0.45}}, "search": "20 relaxations at neighbouring places, 52 NEBs and 55 saddles", "hops": [{"hop": "the vacancy moves", "saddles_on_the_way": 1, "at_the_highest": "a rearrangement on the way", "film's_change": {"furthest_move": "O by 2.12 Å", "move_over_0.5_Å": "2 O and 2 In", "bonds_broken": "2 In–O", "bonds_made": "3 In–O and 1 Sn–O"}, "saddle": {"its_unstable_mode_moves_most": "O", "moving_O's_metals": "In at 2.09 Å (5 O), In at 2.20 Å (5 O), In at 2.60 Å (6 O)", "atoms_within_3.5_Å_of_the_moving_O_xyz": "O 0.00 0.00 0.00; In -0.52 -0.96 -1.79; In 1.29 -0.99 1.48; In -1.79 1.17 1.47; O -1.37 -0.74 2.28; Sn -0.04 2.55 -1.41; O -0.83 2.77 0.43; O -0.09 0.88 -2.86; O 2.81 0.77 1.09; O 0.41 -2.88 1.22; O 1.93 2.18 -1.40; O -1.94 -2.49 -1.31", "imaginary_wavenumber_cm⁻¹": 26}, "end": {"metals_about_the_emptied_site": "In3"}, "end_over_the_start_eV": {"r²SCAN": -0.14, "HSE06": -0.02, "DD-PBE0": -0.02, "HISS": 0.01, "HSE06, relaxed": 0.0}, "barrier_eV": {"r²SCAN": 0.45, "HSE06": 0.57, "DD-PBE0": 0.57, "HISS": 0.72}, "barrier's_range_across_methods": {"eV": 0.27, "percent_of_their_mean": 47}, "zero-point_change_eV": -0.04, "rates": {"100 °C": {"prefactor_THz": 11.0, "log10_of_the_rate_per_second": {"r²SCAN": 7.0, "HSE06": 5.3, "DD-PBE0": 5.3, "HISS": 3.3}, "range_in_decades": 3.6}, "250 °C": {"prefactor_THz": 9.0, "log10_of_the_rate_per_second": {"r²SCAN": 8.6, "HSE06": 7.5, "DD-PBE0": 7.5, "HISS": 6.1}, "range_in_decades": 2.6}, "400 °C": {"prefactor_THz": 8.4, "log10_of_the_rate_per_second": {"r²SCAN": 9.6, "HSE06": 8.7, "DD-PBE0": 8.7, "HISS": 7.6}, "range_in_decades": 2.0}}, "notes": ["At the saddle, a run in relaxed HSE06 failed."]}, {"hop": "the vacancy moves", "saddles_on_the_way": 1, "film's_change": {"furthest_move": "O by 2.28 Å", "move_over_0.5_Å": "4 O and 1 In", "bonds_broken": "1 In–O and 1 Sn–O", "bonds_made": "1 In–O"}, "saddle": {"its_unstable_mode_moves_most": "O", "moving_O's_metals": "Sn at 1.98 Å (6 O), In at 2.03 Å (4 O)", "atoms_within_3.5_Å_of_the_moving_O_xyz": "O 0.00 0.00 0.00; Sn 0.63 1.88 -0.05; In 0.69 -1.91 0.02; O -1.31 2.24 -0.59; O -2.11 -0.97 -1.43; O -0.21 2.23 1.76; O 2.30 -1.39 1.23; Sn -2.45 0.96 -1.52; O 2.63 1.53 -0.14; In -1.24 0.66 2.78; O 1.10 2.13 -2.17; O -1.10 -3.09 0.09", "imaginary_wavenumber_cm⁻¹": 104}, "end": {"metals_about_the_emptied_site": "In2Sn2"}, "end_over_the_start_eV": {"r²SCAN": 0.68, "HSE06": 0.79, "DD-PBE0": 0.79, "HISS": 0.94, "HSE06, relaxed": 0.76}, "barrier_eV": {"r²SCAN": 0.97, "HSE06": 0.94, "DD-PBE0": 0.95, "HISS": 0.95, "HSE06, relaxed": 0.92}, "barrier's_range_across_methods": {"eV": 0.04, "percent_of_their_mean": 5}, "zero-point_change_eV": -0.01, "rates": {"100 °C": {"prefactor_THz": 42.0, "log10_of_the_rate_per_second": {"r²SCAN": 0.5, "HSE06": 0.9, "DD-PBE0": 0.8, "HISS": 0.7, "HSE06, relaxed": 1.1}, "range_in_decades": 0.6}, "250 °C": {"prefactor_THz": 44.0, "log10_of_the_rate_per_second": {"r²SCAN": 4.3, "HSE06": 4.6, "DD-PBE0": 4.5, "HISS": 4.5, "HSE06, relaxed": 4.7}, "range_in_decades": 0.4}, "400 °C": {"prefactor_THz": 45.0, "log10_of_the_rate_per_second": {"r²SCAN": 6.4, "HSE06": 6.6, "DD-PBE0": 6.6, "HISS": 6.5, "HSE06, relaxed": 6.7}, "range_in_decades": 0.3}}, "notes": ["In HISS there is little or no barrier back, so the end wouldn't last."]}, {"hop": "the vacancy moves", "saddles_on_the_way": 1, "film's_change": {"furthest_move": "O by 1.88 Å", "move_over_0.5_Å": "15 O, 6 Sn and 2 In", "bonds_broken": "7 In–O and 8 Sn–O", "bonds_made": "7 In–O and 11 Sn–O"}, "saddle": {"its_unstable_mode_moves_most": "O", "moving_O's_metals": "Sn at 2.03 Å (6 O), In at 2.17 Å (6 O), Sn at 2.24 Å (6 O)", "atoms_within_3.5_Å_of_the_moving_O_xyz": "O 0.00 0.00 0.00; Sn 0.33 -1.99 0.23; In -1.39 1.24 -1.11; Sn 1.17 1.00 1.62; O 0.69 2.18 -0.80; O 0.84 -1.13 2.11; O -1.23 -1.86 -1.27; Sn 2.08 0.85 -1.44; O 2.62 0.19 0.46; O -2.06 2.03 0.79; O -0.25 1.46 2.89; Sn -2.06 0.81 2.43; O -2.92 -0.79 1.33; O 2.35 -0.89 -2.38", "imaginary_wavenumber_cm⁻¹": 106}, "end": {"metals_about_the_emptied_site": "In2Sn"}, "end_over_the_start_eV": {"r²SCAN": 0.04, "HSE06": 0.33, "DD-PBE0": 0.34, "HISS": 0.77, "HSE06, relaxed": 0.34}, "barrier_eV": {"r²SCAN": 1.16, "HSE06": 1.31, "DD-PBE0": 1.32, "HISS": 1.6, "HSE06, relaxed": 1.29}, "barrier's_range_across_methods": {"eV": 0.44, "percent_of_their_mean": 33}, "zero-point_change_eV": -0.07, "rates": {"100 °C": {"prefactor_THz": 250.0, "log10_of_the_rate_per_second": {"r²SCAN": -1.3, "HSE06": -3.3, "DD-PBE0": -3.4, "HISS": -7.2, "HSE06, relaxed": -3.0}, "range_in_decades": 5.9}, "250 °C": {"prefactor_THz": 190.0, "log10_of_the_rate_per_second": {"r²SCAN": 3.1, "HSE06": 1.6, "DD-PBE0": 1.6, "HISS": -1.1, "HSE06, relaxed": 1.8}, "range_in_decades": 4.2}, "400 °C": {"prefactor_THz": 170.0, "log10_of_the_rate_per_second": {"r²SCAN": 5.5, "HSE06": 4.4, "DD-PBE0": 4.4, "HISS": 2.2, "HSE06, relaxed": 4.6}, "range_in_decades": 3.3}}}]}, {"charge": "0", "start": {"vacant_O_site_in_the_perfect_film": {"its_metals_(and_how_many_O_each_has)": "Sn at 2.01 Å (6 O), In at 2.12 Å (5 O), Sn at 2.13 Å (6 O)", "Bader_charge_e": -1.27, "electron's_potential_energy_over_the_mean_at_O_eV": 0.13}, "trapped_electrons": {"of_the_highest_filled_level": "Sn with 4 O has 33% (and gains 1.01 e)"}}, "search": "14 relaxations at neighbouring places, 16 NEBs and 21 saddles", "ionising": "It can give electrons to the conduction band. In r²SCAN the lowest such way found has its top 0.29 eV over the start. That is only an upper bound, and has no rate, since the band lies well over its true edge at this k-point.", "hops": "None with a converged saddle and its electrons trapped all the way was found within about 3.5 eV, which doesn't show that there is none.", "notes": ["The search went on past any minimum in which its electrons stayed on the same two metals, or in the same lone pair of a Sn, Sb or Ge, and counted that as its own site."]}], "note_on_the_runs": "A run of rough relaxations has up to four, with the time of all and the steps of the longest.", "run_times": ["rough r²SCAN relaxations of a search, in our DFT code, 11 runs (153 atoms): 147 to 1,219 s each on 4 vCPUs (AMD EPYC, AMD EPYC 9755, Intel Xeon).", "rough r²SCAN bands, with their saddles and descents, in our DFT code, 68 runs (153 atoms): 158 to 4,122 s each on 4 vCPUs (AMD EPYC, AMD EPYC 9755, Intel Xeon).", "r²SCAN saddle search and single point, in our DFT code, 4 runs (153 atoms): 166 to 351 s each on 8 vCPUs (AMD EPYC, AMD EPYC 9755).", "single points in HSE06, DD-PBE0, HISS, with the search for lower states, in our DFT code, 5 runs (153 atoms): 37 to 60 s each on one H100.", "r²SCAN relaxation and single point, in our DFT code, 3 runs (153 atoms): 140 to 165 s each on 8 vCPUs (AMD EPYC).", "single points in HSE06, DD-PBE0, HISS, with the search for lower states, in our DFT code (153 atoms): 642 s on 16 vCPUs (AMD EPYC).", "HSE06 relaxation and single point, in our DFT code, 3 runs (153 atoms): 24 to 26 s each on one H100.", "the whole cell's rough r²SCAN force constants, by finite differences, in our DFT code, 2 runs (153 atoms): 2,602 to 6,930 s each on 16 vCPUs (AMD EPYC, Intel Xeon).", "the whole cell's rough r²SCAN force constants, by finite differences, in our DFT code, 2 runs (153 atoms): 168 to 181 s each on one H100.", "HSE06 saddle search and single point, in our DFT code, 2 runs (153 atoms): 33 to 44 s each on one H100."]}